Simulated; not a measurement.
{"material": "P2₁/m Ta₂Se₃(10-1) on P4mm BaTiO₃(110)", "family": "metals on semiconductors and insulators", "design": {"substrate": "BaTiO3", "film": "Ta2Se3", "fit": 1}, "method": "One abrupt interface between two stoichiometric slabs in vacuum, at 0 K, with the film strained to the substrate. Indices are on the axes of each space group's standard setting. Each crystal was relaxed beforehand in r²SCAN+rVV10 in VASP. The learned potential PET-MAD ranked its faces and endings, and with D3 chose the arrangement, and but for magnetic metals and some other magnets set the film's thinning and inner displacements and each slab's far face, which DFT holds as they are. r²SCAN+rVV10 in our DFT code (PAW, 480 eV, dipole correction) relaxed up to 6 Å on each side of the interface, and the same atoms of each slab alone, for up to three pairs of endings. The values are those of the pair with the highest work of separation less the cost of its two cuts, which is the potential's less what the bare slabs gain in DFT. Band edges are those of the unstrained bulk crystals in HSE06, plus any spin–orbit shift from r²SCAN in VASP, lined up by the atoms' potentials in each slab's middle, and followed to the interface along any field there.", "check_against_measurements": {"summary": "The barriers were compared with published measurements on 249 pairs, whatever face was measured and with a pair's two barriers related by its measured gap, and were 0.45 eV off for electrons and 0.53 for holes (root mean square), with the largest misses on wide gaps. Their differences between two substrates under one metal beat predicting none, though for electrons only narrowly without the gaps of over 5 eV, but those between two metals on one substrate didn't: they were 0.44 eV off against 0.38, though 70% of those measured at 0.2 eV or more had the right sign. The works were compared with those of 62 pairs, mostly from liquid drops on ceramics or glass and then raised by 28% (the median by which the solid metals' calculated surface energies exceed their liquids' measured surface tensions), and were 0.76 J/m² too high on average, most of all on nitrides, SiC and diamond, and their differences were worse than predicting none (1.04 against 0.54 J/m²). The dipole is unchecked. Where two metals' barriers were calculated to differ by 0.65 eV or more, the measured difference was typically a third of that, so a ranking of metals is the calculation's, and may not hold in real contacts. The 25 electron barriers that were calculated at 0.6 eV or less, with 1.5 eV or more for holes, were 0.5 eV too low on average. About a fifth of the library was added after this comparison: most of its magnets, ordered alloys and semimetals, every crystal of over 24 atoms, and those with Pr, Nd or a noble gas. Eleven electron barriers with those metals, seven of them Cr's, were then 0.77 eV off, or 0.43 without Cr on BN, which was 2.2 eV too low. Three more were stopped unfinished.", "properties": {"electron barrier": {"bar": "missed, with an error in a change of substrate of 0.63 eV, against a bar of 0.40 and 1.31 for predicting no change", "least_change_taken_as_resolved": "0.65 eV"}, "hole barrier": {"bar": "missed, with an error in a change of substrate of 0.80 eV, against a bar of 0.40 and 1.71 for predicting no change", "least_change_taken_as_resolved": "0.8 eV"}}, "failed": {"a barrier's change between two metals on one substrate": "an error of 0.44 eV, against a bar of 0.40 and 0.38 for predicting no change", "work of separation": "an error in a change of 1.04 J/m², against a bar of 0.45 and 0.54 for predicting no change"}}, "known_limit": "Against measurements of liquid metals on crystals with a gap, this method's works of separation did worse than predicting no change. They are those of ideal, clean faces, and can be many times the measured ones, above all on diamond, SiC and nitrides.", "warnings": ["Nothing tests how far the two crystals would react in time, or whether this interface could be grown. Other faces, endings or oxygen contents can give very different values."], "caution": "Some of these results are doubtful; see the notes after them.", "substrate": {"formula": "BaTiO3", "space_group": "P4mm", "lattice_lengths_A": [3.976, 3.976, 4.038], "face": "(110)", "cells_in_the_ending": 1, "outer_planes_before_relaxing": "O, BaTiO at 1.4 Å, O₂ at 2.8 Å (the cut goes through a plane of O₂, and leaves it partly filled, with O)", "on_the_relaxed_bare_face": "each element's outermost atom lies at a depth of 0.0 Å for O, 1.0 Å for Ba and 1.2 Å for Ti", "hse06_gap_eV": 3.28, "r2scan_rvv10_gap_without_spin_orbit_coupling_eV": 2.21, "spin_orbit_coupling_included": true, "bare_ionisation_energy_eV": 6.91, "bare_electron_affinity_eV": 3.62}, "film": {"formula": "Ta2Se3", "space_group": "P2_1/m", "lattice_lengths_A": [6.552, 3.415, 9.216], "face": "(10-1)", "cells_in_the_ending": 1, "outer_planes_before_relaxing": "Se₂, Se at 0.5 Å, Ta at 0.8 Å, Ta₂ at 1.8 Å", "on_the_relaxed_bare_face": "each element's outermost atom lies at a depth of 0.0 Å for Se and 1.0 Å for Ta", "note": "The lattice lengths are the unstrained crystal's, and the bare levels the strained film's.", "bare_work_function_eV": 4.6}, "fit": "2 cells of Ta₂Se₃(10-1) on 3 of BaTiO₃(110), with [010] along [1-11], in 68.1 Å² and 145 atoms; the film is strained by +1.6% and −0.9% in the plane and +0.0% along its normal", "values": {"electron_barrier_eV": 0.32, "hole_barrier_eV": 2.96, "work_of_separation_J_per_m2": 0.71, "shortest_distance_across_A": 2.13, "interface_dipole_eV": 0.66}, "standard_errors": {"electron_barrier_eV": 0.2, "hole_barrier_eV": 0.2, "interface_dipole_eV": 0.2}, "definitions": {"electron_barrier_eV": "The substrate's conduction edge less the Fermi level.", "hole_barrier_eV": "The Fermi level less the substrate's valence edge.", "work_of_separation_J_per_m2": "The energy to part the interface into two relaxed slabs, with the film still strained.", "shortest_distance_across_A": "The shortest distance between an atom of the substrate and one of the film.", "interface_dipole_eV": "How far joining raises the film's levels against the substrate's, from where a common vacuum level puts them.", "standard_errors": "Rough allowances for tied endings, a field in a slab, charge in r²SCAN's bands or a semimetal's gap on the k-mesh. They aren't statistical, and leave out the method's own error."}, "search": ["the learned potential PET-MAD, with D3's dispersion, relaxed 32 placings, and has a work of separation of 0.81 J/m² for this one", "BaTiO₃ ends, before relaxing and in one cell of its face, in O, BaTiO at 1.4 Å, O₂ at 2.8 Å (the cut goes through a plane of O₂, and leaves it partly filled, with O)", "Ta₂Se₃ ends, before relaxing and in one cell of its face, in Se₂, Se at 0.5 Å, Ta at 0.8 Å, Ta₂ at 1.8 Å"], "other_endings": [], "bonding": "shortest distance across 2.13 Å (Ta–O, the film's atom first); contacts within 1.17 times their covalent radii and 0.7 Å of both atoms' shortest: Ta–O 1.5 per nm² at 2.13 Å, Se–Ba 8.8 per nm² at 3.40–3.77 Å, Ta–Ba 1.5 per nm² at 4.00 Å", "structure": {"cell_A": [[4.038, 5.623, 0.0], [-8.076, 5.623, 0.0], [0.0, 0.0, 44.8]], "symbols": "O Ba Ti O O O Ba Ti O O O Ba Ti O O O Ba Ti O O O Ba Ti O O O Ba Ti O O O Ba Ti O O O Ba Ti O O O Ba Ti O O O Ba Ti O O O Ba Ti O O O Ba Ti O O O Ba Ti O O O Ba Ti O O O Ba Ti O O O Ba Ti O O O Ba Ti O O O Ba Ti O O O Ba Ti O O O Ba Ti O O O Ba Ti O O Se Se Se Ta Ta Ta Ta Se Se Se Se Se Se Ta Ta Ta Ta Se Se Se Se Se Se Ta Ta Ta Ta Se Se Se Se Se Se Ta Ta Ta Ta Se Se Se", "substrate_atoms": 105, "positions_from_the_learned_potential_A": [[-2.06, 7.02, 7.13], [-4.04, 5.62, 8.15], [-1.98, 8.22, 8.39], [-4.11, 2.93, 8.31], [-6.12, 4.35, 9.63], [-2.05, 7.08, 9.8], [-4.02, 8.41, 11.15], [-1.93, 5.54, 11.1], [-0.09, 5.61, 11.1], [-2.06, 7.03, 12.53], [-2.06, 9.84, 12.53], [-4.03, 5.62, 13.93], [-1.95, 8.43, 13.93], [-0.08, 8.43, 13.93], [-2.06, 9.84, 15.34], [-2.06, 7.03, 15.34], [-4.03, 8.43, 16.75], [-1.95, 5.62, 16.75], [-0.08, 5.62, 16.75], [-2.06, 7.03, 18.15], [-2.06, 9.84, 18.15], [-4.03, 5.62, 19.56], [-1.95, 8.43, 19.56], [-0.08, 8.43, 19.56], [-2.05, 9.86, 21.02], [-2.08, 7.08, 20.99], [-4.03, 8.46, 22.36], [-1.95, 5.57, 22.38], [-0.11, 5.67, 22.4], [-2.06, 7.09, 23.86], [-6.11, 4.35, 23.94], [-3.99, 5.67, 25.36], [-1.98, 8.37, 25.11], [-4.16, 2.95, 25.23], [-2.19, 7.37, 26.71], [-6.1, 7.02, 7.13], [-4.04, 11.24, 8.15], [-6.02, 8.22, 8.39], [-4.11, 8.55, 8.31], [1.96, 4.35, 9.63], [-6.09, 7.08, 9.8], [0.02, 2.79, 11.15], [-5.97, 5.54, 11.1], [-4.13, 5.61, 11.1], [-6.1, 7.03, 12.53], [1.97, 4.22, 12.53], [-8.06, 5.62, 13.93], [-5.99, 8.43, 13.93], [-4.12, 8.43, 13.93], [1.97, 4.22, 15.34], [-6.1, 7.03, 15.34], [0.01, 2.81, 16.75], [-5.99, 5.62, 16.75], [-4.12, 5.62, 16.75], [-6.1, 7.03, 18.15], [1.97, 4.22, 18.15], [-8.06, 5.62, 19.56], [-5.99, 8.43, 19.56], [-4.12, 8.43, 19.56], [1.98, 4.23, 21.0], [-6.1, 7.04, 20.95], [0.03, 2.83, 22.33], [-5.98, 5.62, 22.38], [-4.14, 5.66, 22.42], [-6.1, 7.14, 23.64], [1.94, 4.42, 23.85], [4.01, 5.59, 25.37], [-6.04, 8.25, 25.11], [-4.15, 8.56, 25.17], [-6.09, 6.94, 26.25], [1.97, 7.02, 7.13], [-0.0, 5.62, 8.15], [-1.98, 2.59, 8.39], [-0.07, 2.93, 8.31], [-2.08, 4.35, 9.63], [-2.05, 1.46, 9.8], [0.02, 8.41, 11.15], [2.1, 5.54, 11.1], [3.95, 5.61, 11.1], [1.97, 7.03, 12.53], [-2.06, 4.22, 12.53], [0.01, 5.62, 13.93], [-1.95, 2.81, 13.93], [-0.08, 2.81, 13.93], [-2.06, 4.22, 15.34], [1.97, 7.03, 15.34], [-4.03, 2.81, 16.75], [2.09, 5.62, 16.75], [3.95, 5.62, 16.75], [1.97, 7.03, 18.15], [-2.06, 4.22, 18.15], [0.01, 5.62, 19.56], [-1.95, 2.81, 19.56], [-0.08, 2.81, 19.56], [-2.07, 4.26, 21.02], [-2.07, 1.45, 20.92], [-4.04, 2.83, 22.35], [2.11, 5.59, 22.4], [3.96, 5.64, 22.4], [-2.05, 1.55, 23.61], [-2.1, 4.38, 23.86], [-0.01, 5.66, 25.34], [-1.92, 2.67, 25.05], [-0.05, 2.95, 25.14], [2.0, 7.01, 26.21], [-0.89, 2.09, 37.55], [-2.54, 5.33, 37.67], [-5.98, 5.61, 37.26], [1.62, 2.45, 36.73], [-0.98, 4.26, 35.97], [-4.02, 4.26, 35.86], [-6.62, 6.06, 34.71], [0.92, 2.95, 34.38], [-2.45, 3.18, 34.19], [-3.99, 6.33, 34.08], [-6.72, 6.13, 31.77], [-0.26, 3.67, 31.52], [-3.61, 3.87, 31.45], [-4.12, 6.36, 31.1], [1.56, 2.74, 30.05], [-1.86, 2.45, 29.89], [-4.34, 4.38, 29.09], [-4.8, 6.87, 28.66], [-0.1, 1.51, 28.45], [-1.81, 4.63, 28.19], [1.13, 4.9, 37.55], [-0.52, 8.14, 37.67], [-3.97, 8.42, 37.26], [3.64, 5.26, 36.73], [1.04, 7.07, 35.97], [-2.0, 7.07, 35.86], [-4.6, 8.87, 34.71], [2.94, 5.76, 34.38], [-0.43, 6.0, 34.19], [-1.98, 9.14, 34.08], [-4.67, 8.9, 31.83], [1.78, 6.41, 31.71], [-1.59, 6.73, 31.26], [-2.1, 9.24, 31.06], [3.23, 5.19, 30.01], [0.38, 5.48, 29.81], [-2.25, 7.26, 28.77], [-2.81, 9.75, 28.56], [1.83, 4.32, 28.02], [0.31, 7.57, 28.27]], "relaxed_positions_A": [[-2.06, 7.02, 7.13], [-4.04, 5.62, 8.15], [-1.98, 8.22, 8.39], [-4.11, 2.93, 8.31], [-6.12, 4.35, 9.63], [-2.05, 7.08, 9.8], [-4.02, 8.41, 11.15], [-1.93, 5.54, 11.1], [-0.09, 5.61, 11.1], [-2.06, 7.03, 12.53], [-2.06, 9.84, 12.53], [-4.03, 5.62, 13.93], [-1.95, 8.43, 13.93], [-0.08, 8.43, 13.93], [-2.06, 9.84, 15.34], [-2.06, 7.03, 15.34], [-4.03, 8.43, 16.75], [-1.95, 5.62, 16.75], [-0.08, 5.62, 16.75], [-2.06, 7.03, 18.15], [-2.06, 9.84, 18.15], [-4.03, 5.62, 19.56], [-1.95, 8.43, 19.56], [-0.08, 8.43, 19.56], [-2.06, 9.86, 21.01], [-2.08, 7.08, 20.98], [-4.03, 8.46, 22.37], [-1.94, 5.57, 22.37], [-0.11, 5.67, 22.38], [-2.05, 7.09, 23.84], [-6.1, 4.36, 23.92], [-3.99, 5.69, 25.32], [-1.97, 8.36, 25.11], [-4.13, 2.96, 25.2], [-2.15, 7.35, 26.68], [-6.1, 7.02, 7.13], [-4.04, 11.24, 8.15], [-6.02, 8.22, 8.39], [-4.11, 8.55, 8.31], [1.96, 4.35, 9.63], [-6.09, 7.08, 9.8], [0.02, 2.79, 11.15], [-5.97, 5.54, 11.1], [-4.13, 5.61, 11.1], [-6.1, 7.03, 12.53], [1.97, 4.22, 12.53], [-8.06, 5.62, 13.93], [-5.99, 8.43, 13.93], [-4.12, 8.43, 13.93], [1.97, 4.22, 15.34], [-6.1, 7.03, 15.34], [0.01, 2.81, 16.75], [-5.99, 5.62, 16.75], [-4.12, 5.62, 16.75], [-6.1, 7.03, 18.15], [1.97, 4.22, 18.15], [-8.06, 5.62, 19.56], [-5.99, 8.43, 19.56], [-4.12, 8.43, 19.56], [1.98, 4.23, 20.99], [-6.1, 7.04, 20.93], [0.02, 2.83, 22.33], [-5.98, 5.61, 22.38], [-4.13, 5.66, 22.41], [-6.1, 7.15, 23.63], [1.94, 4.42, 23.85], [4.01, 5.59, 25.41], [-6.05, 8.25, 25.1], [-4.14, 8.55, 25.14], [-6.08, 6.93, 26.22], [1.97, 7.02, 7.13], [-0.0, 5.62, 8.15], [-1.98, 2.59, 8.39], [-0.07, 2.93, 8.31], [-2.08, 4.35, 9.63], [-2.05, 1.46, 9.8], [0.02, 8.41, 11.15], [2.1, 5.54, 11.1], [3.95, 5.61, 11.1], [1.97, 7.03, 12.53], [-2.06, 4.22, 12.53], [0.01, 5.62, 13.93], [-1.95, 2.81, 13.93], [-0.08, 2.81, 13.93], [-2.06, 4.22, 15.34], [1.97, 7.03, 15.34], [-4.03, 2.81, 16.75], [2.09, 5.62, 16.75], [3.95, 5.62, 16.75], [1.97, 7.03, 18.15], [-2.06, 4.22, 18.15], [0.01, 5.62, 19.56], [-1.95, 2.81, 19.56], [-0.08, 2.81, 19.56], [-2.07, 4.26, 21.0], [-2.07, 1.45, 20.9], [-4.04, 2.83, 22.35], [2.11, 5.58, 22.4], [3.96, 5.65, 22.39], [-2.06, 1.55, 23.59], [-2.09, 4.38, 23.84], [-0.03, 5.64, 25.35], [-1.95, 2.65, 25.04], [-0.06, 2.93, 25.12], [1.99, 6.97, 26.18], [-0.87, 2.06, 37.59], [-2.52, 5.29, 37.72], [-5.97, 5.57, 37.3], [1.64, 2.41, 36.77], [-0.96, 4.23, 36.01], [-4.0, 4.22, 35.9], [-6.6, 6.03, 34.76], [0.94, 2.91, 34.42], [-2.43, 3.15, 34.24], [-3.98, 6.3, 34.12], [-6.71, 6.11, 31.79], [-0.22, 3.64, 31.55], [-3.66, 3.89, 31.47], [-4.12, 6.38, 31.09], [1.61, 2.71, 30.05], [-1.85, 2.49, 29.91], [-4.34, 4.38, 29.08], [-4.78, 6.88, 28.65], [-0.13, 1.54, 28.43], [-1.79, 4.64, 28.2], [1.15, 4.87, 37.59], [-0.5, 8.1, 37.72], [-3.95, 8.38, 37.3], [3.66, 5.22, 36.77], [1.06, 7.04, 36.01], [-1.98, 7.03, 35.9], [-4.58, 8.84, 34.76], [2.96, 5.72, 34.42], [-0.41, 5.96, 34.24], [-1.96, 9.11, 34.12], [-4.66, 8.89, 31.87], [1.78, 6.4, 31.7], [-1.59, 6.71, 31.29], [-2.12, 9.19, 31.03], [3.24, 5.2, 30.02], [0.36, 5.44, 29.81], [-2.25, 7.29, 28.8], [-2.8, 9.75, 28.54], [1.83, 4.32, 28.05], [0.32, 7.58, 28.28]], "largest_force_eV_per_A": 0.038}, "notes_on_the_results": {"warnings": ["BaTiO₃'s bare levels, and so the dipole, are those of its partly filled plane, and may be far from a real surface's. So may the line-up, where the crystals hardly bond.", "The Fermi level has reached r²SCAN's own conduction band, whose carriers hold it back, so the barriers are less sure. The edges are read just behind the relaxed atoms."]}, "run_times": ["structure search with the learned potential PET-MAD and D3 (145 atoms): 301 s on 16 vCPUs (AMD EPYC).", "r²SCAN+rVV10 potentials and edges of a bulk crystal in our DFT code (5 atoms): 7 s on 16 vCPUs (Intel Xeon).", "HSE06 band edges of a bulk crystal in our DFT code (5 atoms): 14 s on 16 vCPUs (Intel Xeon).", "r²SCAN+rVV10 relaxation of a slab in our DFT code, 3 runs (40 to 145 atoms): 70 to 426 s each on 16 vCPUs (AMD EPYC).", "r²SCAN+rVV10 single point of a slab in our DFT code (145 atoms): 289 s on 60 vCPUs (Intel Xeon).", "r²SCAN+rVV10 single point of a slab in our DFT code, 2 runs (40 to 105 atoms): 47 to 460 s each on 16 vCPUs (AMD EPYC)."]}